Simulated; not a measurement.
{"material": "amorphous As₂₆Si₅S₆₉", "family": "chalcogenide glasses", "design": {"Ge": 0, "As": 26, "Sb": 0, "Si": 5, "Ga": 0, "chalcogens": {"S": 100}}, "nominal_atomic_percent": {"As": 26, "Si": 5, "S": 69.0}, "method": "One small cell of this glass, which a learned potential quenched from the melt. r²SCAN-D3 in the DFT code relaxed the atoms without spin, in a cell whose volume the potential had set, and HSE06 was run on the result. A gap lies between a cell's highest filled and lowest empty levels at Γ. The gap without tail states leaves about four orbitals per hundred atoms out of each band. The formation energy is from the elements' crystals, with no correction. The quench is many orders of magnitude faster than any real melt's, and the glass has no hydrogen or pores, so a deposited film may be denser or lighter. This composition may crystallise or unmix when it is really melted. In tests r²SCAN-D3 lowered the potential's resting cells by 20 to 75 meV/atom, so the potential's structures are approximate.", "check_against_measurements": "None of these values has been checked against measurements.", "atoms_in_the_cell": {"As": 20, "S": 54, "Si": 4}, "shows_crystalline_order": false, "formation_energy_ev_per_atom": -0.134, "r2scan_gap_ev": 1.386, "r2scan_gap_without_tail_states_ev": 2.316, "hse06_gap_ev": 1.968, "hse06_gap_without_tail_states_ev": 2.953, "relaxation": {"converged": true, "steps": 30, "energy_change_ev": -2.705, "largest_force_left_ev_per_angstrom": 0.061}, "structure_from_the_learned_potential": {"cubic_cell_side_angstrom": 12.932, "positions_angstrom": {"As": [[7.584, 4.564, 9.523], [8.702, 0.851, 6.594], [5.08, 2.232, 5.495], [2.594, 4.258, 8.701], [1.936, 12.819, 2.678], [5.187, 1.202, 2.452], [4.31, 9.049, 11.096], [0.165, 4.813, 12.184], [10.337, 0.144, 11.693], [5.734, 7.35, 5.944], [6.593, 5.733, 12.36], [10.904, 9.359, 10.054], [0.418, 12.078, 0.031], [0.138, 3.93, 6.413], [11.826, 4.632, 2.381], [8.36, 2.543, 0.383], [10.011, 10.336, 5.043], [6.73, 7.544, 3.621], [6.748, 10.73, 5.969], [0.534, 9.998, 8.047]], "S": [[2.294, 10.85, 5.181], [0.961, 4.062, 3.149], [1.081, 10.894, 1.82], [10.608, 12.385, 4.199], [12.215, 8.31, 7.051], [8.205, 12.481, 12.236], [6.41, 0.799, 4.334], [12.249, 2.519, 9.382], [1.842, 7.588, 5.034], [8.692, 9.992, 10.152], [5.834, 0.058, 9.274], [2.652, 0.281, 9.771], [5.942, 5.432, 3.318], [7.124, 8.753, 7.01], [8.409, 10.436, 12.118], [2.985, 9.077, 5.908], [7.216, 4.503, 4.637], [4.487, 11.119, 12.037], [1.867, 7.901, 3.015], [11.427, 6.069, 4.154], [11.79, 11.154, 9.005], [2.562, 4.408, 6.489], [9.809, 4.84, 9.782], [6.985, 5.486, 6.431], [3.703, 0.741, 6.534], [12.89, 6.247, 10.406], [3.778, 2.511, 3.639], [0.573, 11.373, 6.21], [6.898, 3.563, 11.616], [10.186, 7.451, 3.311], [3.292, 6.397, 9.171], [4.032, 9.933, 9.012], [10.237, 2.405, 12.12], [4.096, 12.162, 2.357], [3.646, 7.212, 2.297], [11.227, 12.485, 0.768], [10.859, 0.54, 5.925], [12.464, 6.211, 0.896], [9.039, 1.555, 8.758], [0.321, 2.661, 4.516], [8.724, 5.996, 0.181], [7.949, 10.375, 4.055], [10.493, 3.912, 6.559], [8.845, 4.481, 1.522], [8.399, 11.637, 7.262], [0.332, 2.029, 7.655], [2.414, 5.183, 12.308], [6.928, 6.576, 10.304], [11.157, 9.261, 3.348], [2.134, 8.671, 11.611], [5.0, 8.722, 2.707], [4.633, 3.243, 8.918], [1.508, 1.012, 0.732], [10.499, 8.185, 8.133]], "Si": [[4.24, 11.787, 10.047], [4.173, 1.196, 8.573], [10.386, 3.209, 8.517], [2.004, 6.686, 10.84]]}}, "structure_relaxed_by_dft": {"cubic_cell_side_angstrom": 12.932, "positions_angstrom": {"As": [[7.129, 4.541, 9.219], [9.131, 0.731, 6.363], [4.721, 2.426, 5.615], [2.28, 4.376, 8.548], [2.159, 12.822, 3.135], [5.339, 1.054, 2.714], [4.292, 9.054, 11.28], [0.199, 4.734, 12.383], [10.694, 0.588, 11.702], [5.616, 7.652, 6.434], [6.643, 5.813, 12.337], [10.898, 9.179, 10.099], [0.647, 12.455, 0.316], [0.118, 3.798, 6.182], [11.707, 4.671, 2.517], [8.316, 2.788, 0.384], [10.059, 10.208, 4.686], [6.933, 7.174, 4.241], [6.932, 10.675, 6.055], [0.825, 10.049, 8.34]], "S": [[2.453, 10.276, 5.548], [0.882, 4.303, 3.287], [0.978, 11.128, 2.099], [10.822, 12.315, 4.224], [12.797, 7.936, 8.048], [8.56, 12.685, 11.933], [6.424, 1.123, 4.693], [11.948, 3.27, 9.091], [1.463, 7.738, 3.569], [8.725, 9.856, 10.267], [5.664, 0.239, 9.367], [2.442, 12.856, 9.665], [6.556, 4.925, 4.092], [7.501, 8.696, 7.103], [8.795, 10.674, 12.167], [2.444, 8.222, 5.299], [7.451, 4.687, 5.891], [4.322, 11.164, 12.142], [2.671, 8.213, 1.976], [10.83, 6.257, 3.99], [12.02, 11.06, 9.318], [2.531, 4.444, 6.346], [9.245, 5.102, 8.937], [5.921, 5.512, 7.149], [3.407, 0.824, 6.591], [12.77, 6.207, 10.682], [3.723, 2.45, 3.57], [0.6, 10.868, 6.203], [6.664, 3.518, 11.924], [9.887, 7.611, 2.765], [3.028, 6.504, 9.047], [4.514, 9.877, 9.175], [9.994, 2.755, 11.815], [4.261, 11.995, 2.774], [4.196, 6.852, 1.846], [11.411, 0.108, 0.838], [11.317, 0.072, 6.075], [12.284, 6.19, 0.959], [8.908, 1.58, 8.489], [0.399, 2.579, 4.317], [8.866, 6.05, 12.581], [7.882, 10.446, 4.0], [10.335, 3.398, 5.981], [8.736, 4.858, 1.301], [8.64, 11.551, 7.219], [0.168, 2.156, 7.779], [2.451, 5.192, 12.287], [6.473, 6.468, 10.182], [10.886, 9.395, 2.708], [2.029, 8.719, 11.447], [5.876, 7.933, 2.39], [4.128, 3.172, 9.25], [1.828, 1.214, 1.292], [10.78, 8.249, 8.047]], "Si": [[4.244, 11.771, 10.104], [3.861, 1.158, 8.634], [10.063, 3.303, 8.015], [1.904, 6.67, 10.847]]}}, "run_times": ["a learned potential's quench at 0.5 K/ps in LAMMPS, 4 melts to a run, 4 runs (400 atoms): 4,254 to 6,722 s each on 4 vCPUs (AMD EPYC, Intel Xeon).", "a learned potential's quench of 6 small cells in LAMMPS (78 atoms): 259 s on 4 vCPUs (AMD EPYC).", "r²SCAN-D3 relaxation, 6 runs (78 to 83 atoms): 149 to 314 s each on 16 vCPUs (AMD EPYC, Intel Xeon).", "r²SCAN-D3 single point, 6 runs (78 to 83 atoms): 10 to 14 s each on 16 vCPUs (AMD EPYC, Intel Xeon).", "HSE06 single point, 6 runs (78 to 83 atoms): 17 to 47 s each on 16 vCPUs (AMD EPYC, Intel Xeon)."]}